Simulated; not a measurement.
{"material": "I4/mmm Hf₃Te₂(001) on Pnma Sr₃SiO(010)", "family": "metals on semiconductors and insulators", "design": {"substrate": "Sr3SiO", "film": "Hf3Te2", "fit": 1}, "method": "One abrupt interface between two stoichiometric slabs in vacuum, at 0 K, with the film strained to the substrate. Indices are on the axes of each space group's standard setting. Each crystal was relaxed beforehand in r²SCAN+rVV10 in VASP. The learned potential PET-MAD ranked its faces and endings, and with D3 chose the arrangement, and but for magnetic metals and some other magnets set the film's thinning and inner displacements and each slab's far face, which DFT holds as they are. r²SCAN+rVV10 in our DFT code (PAW, 480 eV, dipole correction) relaxed up to 6 Å on each side of the interface, and the same atoms of each slab alone, for up to three pairs of endings. The values are those of the pair with the highest work of separation less the cost of its two cuts, which is the potential's less what the bare slabs gain in DFT. Band edges are those of the unstrained bulk crystals in HSE06, plus any spin–orbit shift from r²SCAN in VASP, lined up by the atoms' potentials in each slab's middle, and followed to the interface along any field there.", "check_against_measurements": {"summary": "The barriers were compared with published measurements on 249 pairs, whatever face was measured and with a pair's two barriers related by its measured gap, and were 0.45 eV off for electrons and 0.53 for holes (root mean square), with the largest misses on wide gaps. Their differences between two substrates under one metal beat predicting none, though for electrons only narrowly without the gaps of over 5 eV, but those between two metals on one substrate didn't: they were 0.44 eV off against 0.38, though 70% of those measured at 0.2 eV or more had the right sign. The works were compared with those of 62 pairs, mostly from liquid drops on ceramics or glass and then raised by 28% (the median by which the solid metals' calculated surface energies exceed their liquids' measured surface tensions), and were 0.76 J/m² too high on average, most of all on nitrides, SiC and diamond, and their differences were worse than predicting none (1.04 against 0.54 J/m²). The dipole is unchecked. Where two metals' barriers were calculated to differ by 0.65 eV or more, the measured difference was typically a third of that, so a ranking of metals is the calculation's, and may not hold in real contacts. The 25 electron barriers that were calculated at 0.6 eV or less, with 1.5 eV or more for holes, were 0.5 eV too low on average. About a fifth of the library was added after this comparison: most of its magnets, ordered alloys and semimetals, every crystal of over 24 atoms, and those with Pr, Nd or a noble gas. Eleven electron barriers with those metals, seven of them Cr's, were then 0.77 eV off, or 0.43 without Cr on BN, which was 2.2 eV too low. Three more were stopped unfinished.", "properties": {"electron barrier": {"bar": "missed, with an error in a change of substrate of 0.63 eV, against a bar of 0.40 and 1.31 for predicting no change", "least_change_taken_as_resolved": "0.65 eV"}, "hole barrier": {"bar": "missed, with an error in a change of substrate of 0.80 eV, against a bar of 0.40 and 1.71 for predicting no change", "least_change_taken_as_resolved": "0.8 eV"}}, "failed": {"a barrier's change between two metals on one substrate": "an error of 0.44 eV, against a bar of 0.40 and 0.38 for predicting no change", "work of separation": "an error in a change of 1.04 J/m², against a bar of 0.45 and 0.54 for predicting no change"}}, "warnings": ["Nothing tests how far the two crystals would react in time, or whether this interface could be grown. Other faces, endings or oxygen contents can give very different values."], "caution": "Some of these results are doubtful; see the notes after them.", "substrate": {"formula": "Sr3SiO", "space_group": "Pnma", "lattice_lengths_A": [7.107, 10.057, 7.12], "face": "(010)", "cells_in_the_ending": 1, "outer_planes_before_relaxing": "Sr₂O, Sr₂Si₂ at 2.5 Å (the cut goes through a plane of Sr₄O₂, and leaves it partly filled, with Sr₂O)", "on_the_relaxed_bare_face": "each element's outermost atom lies at a depth of 0.0 Å for Sr, 0.2 Å for O and 2.9 Å for Si", "hse06_gap_eV": 0.68, "r2scan_rvv10_gap_without_spin_orbit_coupling_eV": 0.47, "spin_orbit_coupling_included": true, "bare_ionisation_energy_eV": 2.44, "bare_electron_affinity_eV": 1.76}, "film": {"formula": "Hf3Te2", "space_group": "I4/mmm", "lattice_lengths_A": [3.68, 3.68, 18.276], "face": "(001)", "cells_in_the_ending": 1, "outer_planes_before_relaxing": "Te, Hf at 1.3 Å", "on_the_relaxed_bare_face": "each element's outermost atom lies at a depth of 0.0 Å for Te and 1.4 Å for Hf", "note": "The lattice lengths are the unstrained crystal's, and the bare levels the strained film's.", "bare_work_function_eV": 4.07}, "fit": "4 cells of Hf₃Te₂(001) on 1 of Sr₃SiO(010), with [100] along [100], in 50.6 Å² and 90 atoms; the film is strained by −3.3% and −3.4% in the plane and +2.2% along its normal", "values": {"electron_barrier_eV": 0.75, "hole_barrier_eV": -0.07, "work_of_separation_J_per_m2": 0.76, "shortest_distance_across_A": 3.28, "interface_dipole_eV": 1.56}, "standard_errors": {"electron_barrier_eV": 0.2, "hole_barrier_eV": 0.2, "interface_dipole_eV": 0.2}, "definitions": {"electron_barrier_eV": "The substrate's conduction edge less the Fermi level.", "hole_barrier_eV": "The Fermi level less the substrate's valence edge.", "work_of_separation_J_per_m2": "The energy to part the interface into two relaxed slabs, with the film still strained.", "shortest_distance_across_A": "The shortest distance between an atom of the substrate and one of the film.", "interface_dipole_eV": "How far joining raises the film's levels against the substrate's, from where a common vacuum level puts them.", "standard_errors": "Rough allowances for tied endings, a field in a slab, charge in r²SCAN's bands or a semimetal's gap on the k-mesh. They aren't statistical, and leave out the method's own error."}, "search": ["the learned potential PET-MAD, with D3's dispersion, relaxed 32 placings, and has a work of separation of 0.79 J/m² for this one", "Sr₃SiO ends, before relaxing and in one cell of its face, in Sr₂O, Sr₂Si₂ at 2.5 Å (the cut goes through a plane of Sr₄O₂, and leaves it partly filled, with Sr₂O)", "Hf₃Te₂ ends, before relaxing and in one cell of its face, in Te, Hf at 1.3 Å"], "other_endings": [], "bonding": "shortest distance across 3.28 Å (Te–O, the film's atom first); contacts within 1.17 times their covalent radii and 0.7 Å of both atoms' shortest: Te–Sr 13.8 per nm² at 3.37–3.83 Å, Hf–Sr 2.0 per nm² at 4.02 Å", "structure": {"cell_A": [[7.107, 0.0, 0.0], [0.0, 7.12, 0.0], [0.0, 0.0, 57.6]], "symbols": "O Sr Sr Sr Sr Si Si Sr Sr O O Sr Sr Sr Sr Si Si Sr Sr O O Sr Sr Sr Sr Si Si Sr Sr O O Sr Sr Sr Sr Si Si Sr Sr O O Sr Sr Sr Sr Si Si Sr Sr O Te Hf Hf Hf Te Te Hf Hf Hf Te Te Hf Hf Hf Te Te Hf Hf Hf Te Te Hf Hf Hf Te Te Hf Hf Hf Te Te Hf Hf Hf Te Te Hf Hf Hf Te", "substrate_atoms": 50, "positions_from_the_learned_potential_A": [[3.63, 3.91, 7.24], [2.03, 5.37, 7.5], [5.49, 5.0, 7.44], [7.01, 0.6, 9.56], [3.47, 2.8, 9.29], [3.83, 6.9, 9.59], [0.22, 3.66, 9.62], [5.52, 5.11, 11.71], [1.99, 5.5, 11.7], [0.02, 0.05, 12.03], [3.57, 3.51, 12.1], [1.6, 1.99, 12.38], [5.12, 1.58, 12.37], [0.04, 6.72, 14.57], [3.6, 3.96, 14.57], [3.44, 0.02, 14.57], [6.99, 3.54, 14.57], [5.15, 1.6, 16.8], [1.6, 1.96, 16.8], [3.55, 3.56, 17.09], [0.0, 0.0, 17.09], [1.95, 5.52, 17.38], [5.51, 5.16, 17.38], [7.06, 0.4, 19.6], [3.51, 3.16, 19.6], [3.67, 7.1, 19.6], [0.12, 3.58, 19.6], [5.51, 5.16, 21.82], [1.95, 5.52, 21.82], [0.0, 0.0, 22.11], [3.55, 3.56, 22.11], [1.6, 1.96, 22.4], [5.15, 1.6, 22.4], [0.04, 6.72, 24.63], [3.6, 3.96, 24.63], [3.44, 0.02, 24.63], [6.99, 3.54, 24.63], [5.18, 1.66, 26.97], [1.66, 1.91, 26.94], [3.55, 3.58, 27.08], [7.1, 7.1, 27.2], [1.9, 5.44, 27.41], [5.43, 5.18, 27.47], [7.1, 0.25, 29.75], [3.35, 3.18, 29.95], [3.61, 0.09, 29.36], [0.14, 3.49, 29.4], [6.19, 3.43, 32.31], [3.3, 6.13, 32.23], [4.09, 4.07, 31.92], [6.59, 3.12, 50.36], [4.81, 4.9, 48.99], [6.58, 3.12, 47.28], [4.81, 4.9, 45.54], [6.58, 3.12, 44.17], [4.81, 4.9, 41.06], [6.58, 3.12, 39.7], [4.81, 4.9, 37.98], [6.59, 3.1, 36.27], [1.25, 1.34, 34.77], [3.03, 3.12, 50.36], [1.25, 4.9, 48.99], [3.03, 3.12, 47.28], [1.25, 4.9, 45.54], [3.03, 3.12, 44.17], [1.25, 4.9, 41.06], [3.03, 3.12, 39.7], [1.26, 4.9, 37.96], [3.01, 3.11, 36.24], [4.8, 1.33, 34.82], [6.59, 6.68, 50.36], [4.81, 1.34, 48.99], [6.58, 6.68, 47.28], [4.81, 1.34, 45.54], [6.58, 6.69, 44.17], [4.81, 1.34, 41.06], [6.58, 6.68, 39.7], [4.8, 1.34, 37.96], [6.6, 6.7, 36.26], [1.25, 4.9, 34.82], [3.03, 6.68, 50.36], [1.25, 1.34, 48.99], [3.03, 6.68, 47.28], [1.25, 1.34, 45.54], [3.03, 6.69, 44.17], [1.25, 1.34, 41.06], [3.03, 6.68, 39.7], [1.26, 1.34, 37.95], [3.01, 6.7, 36.26], [4.82, 4.91, 34.98]], "relaxed_positions_A": [[3.63, 3.91, 7.24], [2.03, 5.37, 7.5], [5.49, 5.0, 7.44], [7.01, 0.6, 9.56], [3.47, 2.8, 9.29], [3.83, 6.9, 9.59], [0.22, 3.66, 9.62], [5.52, 5.11, 11.71], [1.99, 5.5, 11.7], [0.02, 0.05, 12.03], [3.57, 3.51, 12.1], [1.6, 1.99, 12.38], [5.12, 1.58, 12.37], [0.04, 6.72, 14.57], [3.6, 3.96, 14.57], [3.44, 0.02, 14.57], [6.99, 3.54, 14.57], [5.15, 1.6, 16.8], [1.6, 1.96, 16.8], [3.55, 3.56, 17.09], [0.0, 0.0, 17.09], [1.95, 5.52, 17.38], [5.51, 5.16, 17.38], [7.06, 0.4, 19.6], [3.51, 3.16, 19.6], [3.67, 7.1, 19.6], [0.12, 3.58, 19.6], [5.51, 5.16, 21.82], [1.95, 5.52, 21.82], [0.0, 0.0, 22.11], [3.55, 3.56, 22.11], [1.6, 1.96, 22.4], [5.15, 1.6, 22.4], [0.04, 6.72, 24.63], [3.6, 3.96, 24.63], [3.44, 0.02, 24.63], [6.99, 3.54, 24.63], [5.25, 1.73, 26.96], [1.73, 1.83, 26.92], [3.54, 3.57, 27.09], [7.09, 7.09, 27.18], [1.82, 5.36, 27.35], [5.35, 5.25, 27.39], [7.09, 0.21, 29.7], [3.37, 3.24, 29.93], [3.56, 0.06, 29.33], [0.06, 3.47, 29.35], [6.2, 3.41, 32.33], [3.3, 6.16, 32.26], [4.12, 4.12, 31.9], [6.59, 3.13, 50.4], [4.81, 4.91, 49.04], [6.59, 3.13, 47.32], [4.81, 4.92, 45.58], [6.59, 3.14, 44.21], [4.81, 4.92, 41.1], [6.59, 3.14, 39.74], [4.81, 4.91, 38.02], [6.61, 3.1, 36.32], [1.25, 1.35, 34.73], [3.04, 3.13, 50.4], [1.26, 4.91, 49.04], [3.04, 3.13, 47.32], [1.26, 4.92, 45.58], [3.04, 3.14, 44.21], [1.26, 4.92, 41.1], [3.04, 3.14, 39.74], [1.26, 4.91, 38.0], [3.01, 3.1, 36.27], [4.81, 1.34, 34.81], [6.59, 6.69, 50.4], [4.81, 1.35, 49.04], [6.59, 6.69, 47.32], [4.81, 1.36, 45.58], [6.59, 6.7, 44.21], [4.81, 1.35, 41.1], [6.59, 6.7, 39.74], [4.81, 1.36, 38.0], [6.62, 6.72, 36.3], [1.24, 4.91, 34.81], [3.04, 6.69, 50.4], [1.26, 1.35, 49.04], [3.04, 6.69, 47.32], [1.26, 1.36, 45.58], [3.04, 6.7, 44.21], [1.26, 1.35, 41.1], [3.04, 6.7, 39.74], [1.26, 1.36, 38.0], [3.0, 6.72, 36.31], [4.82, 4.92, 35.0]], "largest_force_eV_per_A": 0.016}, "notes_on_the_results": {"known_limit": "Against measurements of liquid metals on crystals with a gap, this method's works of separation did worse than predicting no change. They are those of ideal, clean faces, and can be many times the measured ones, above all on diamond, SiC and nitrides. ", "warnings": ["Alone, the slab of Sr₃SiO has states deep in its gap, as a face that isn't fully reconstructed does. Its bare levels, the dipole and the work may therefore be far from a real surface's, and so may the line-up where the crystals hardly bond.", "The Fermi level has reached r²SCAN's own valence band, whose carriers hold it back, so the barriers are less sure. The edges are read just behind the relaxed atoms.", "A negative barrier's size isn't reliable, since the edges were corrected after the charge had settled, and the k-mesh misses the band's extremum. It means that there is little or no barrier, and that the other is about the gap.", "The joined cell has rearranged, moving an atom of Sr in Sr₃SiO by 1.9 Å, and another search could end elsewhere.", "Alone, the slab of Sr₃SiO has rearranged, moving an atom of Sr by 1.7 Å, much as in the joined cell. Its bare levels are that slab's, and the work is measured against it."]}, "run_times": ["structure search with the learned potential PET-MAD and D3 (90 atoms): 148 s on 16 vCPUs (AMD EPYC).", "r²SCAN+rVV10 potentials and edges of a bulk crystal in our DFT code (20 atoms): 8 s on 16 vCPUs (AMD EPYC).", "HSE06 band edges of a bulk crystal in our DFT code (20 atoms): 11 s on 60 vCPUs (AMD EPYC).", "r²SCAN+rVV10 relaxation of a slab in our DFT code, 2 runs (40 to 90 atoms): 48 to 266 s each on 16 vCPUs (Intel Xeon).", "r²SCAN+rVV10 single point of a slab in our DFT code, 2 runs (40 to 90 atoms): 107 to 844 s each on 16 vCPUs (Intel Xeon).", "r²SCAN+rVV10 relaxation of a slab in our DFT code (50 atoms): 190 s on 16 vCPUs (Intel Xeon).", "r²SCAN+rVV10 single point of a slab in our DFT code (50 atoms): 491 s on 16 vCPUs (Intel Xeon)."]}